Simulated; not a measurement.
{"material": "Fm-3m TiC(100) on P2₁ HfZrO₄(001) [ferroelectric hafnia (100)]", "family": "metals on semiconductors and insulators", "design": {"substrate": "HfZrO4 P2_1", "film": "TiC", "fit": 1}, "method": "One abrupt interface between two stoichiometric slabs in vacuum, at 0 K, with the film strained to the substrate. Indices are on the axes of each space group's standard setting. Each crystal was relaxed beforehand in r²SCAN+rVV10 in VASP. The learned potential PET-MAD ranked its faces and endings, and with D3 chose the arrangement, and but for magnetic metals and some other magnets set the film's thinning and inner displacements and each slab's far face, which DFT holds as they are. r²SCAN+rVV10 in our DFT code (PAW, 480 eV, dipole correction) relaxed up to 6 Å on each side of the interface, and the same atoms of each slab alone, for up to three pairs of endings. The values are those of the pair with the highest work of separation less the cost of its two cuts, which is the potential's less what the bare slabs gain in DFT. Band edges are those of the unstrained bulk crystals in HSE06, plus any spin–orbit shift from r²SCAN in VASP, lined up by the atoms' potentials in each slab's middle, and followed to the interface along any field there.", "check_against_measurements": {"summary": "The barriers were compared with published measurements on 249 pairs, whatever face was measured and with a pair's two barriers related by its measured gap, and were 0.45 eV off for electrons and 0.53 for holes (root mean square), with the largest misses on wide gaps. Their differences between two substrates under one metal beat predicting none, though for electrons only narrowly without the gaps of over 5 eV, but those between two metals on one substrate didn't: they were 0.44 eV off against 0.38, though 70% of those measured at 0.2 eV or more had the right sign. The works were compared with those of 62 pairs, mostly from liquid drops on ceramics or glass and then raised by 28% (the median by which the solid metals' calculated surface energies exceed their liquids' measured surface tensions), and were 0.76 J/m² too high on average, most of all on nitrides, SiC and diamond, and their differences were worse than predicting none (1.04 against 0.54 J/m²). The dipole is unchecked. Where two metals' barriers were calculated to differ by 0.65 eV or more, the measured difference was typically a third of that, so a ranking of metals is the calculation's, and may not hold in real contacts. The 25 electron barriers that were calculated at 0.6 eV or less, with 1.5 eV or more for holes, were 0.5 eV too low on average. About a fifth of the library was added after this comparison: most of its magnets, ordered alloys and semimetals, every crystal of over 24 atoms, and those with Pr, Nd or a noble gas. Eleven electron barriers with those metals, seven of them Cr's, were then 0.77 eV off, or 0.43 without Cr on BN, which was 2.2 eV too low. Three more were stopped unfinished.", "properties": {"electron barrier": {"bar": "missed, with an error in a change of substrate of 0.63 eV, against a bar of 0.40 and 1.31 for predicting no change", "least_change_taken_as_resolved": "0.65 eV"}, "hole barrier": {"bar": "missed, with an error in a change of substrate of 0.80 eV, against a bar of 0.40 and 1.71 for predicting no change", "least_change_taken_as_resolved": "0.8 eV"}}, "failed": {"a barrier's change between two metals on one substrate": "an error of 0.44 eV, against a bar of 0.40 and 0.38 for predicting no change", "work of separation": "an error in a change of 1.04 J/m², against a bar of 0.45 and 0.54 for predicting no change"}}, "warnings": ["Under this face, HfZrO₄'s ordered cell has planes with unlike shares of Hf and Zr, where a random alloy's are alike. So its bare levels and the values belong to this ordering and ending, and needn't be the alloy's.", "HfZrO₄ is a small ordered cell, which stands for a crystal whose mixed atoms are usually disordered. Its gap and band edges may differ from a random one's by a few tenths of an eV.", "Nothing tests how far the two crystals would react in time, or whether this interface could be grown. Other faces, endings or oxygen contents can give very different values."], "caution": "Some of these results are doubtful; see the notes after them.", "substrate": {"formula": "HfZrO4", "space_group": "P2_1", "lattice_lengths_A": [5.039, 5.06, 5.247], "face": "(001)", "cells_in_the_ending": 1, "outer_planes_before_relaxing": "O, O at 0.5 Å, Zr at 1.1 Å, Zr at 1.4 Å (the cut goes through a plane of O₂, and leaves it partly filled, with O)", "on_the_relaxed_bare_face": "each element's outermost atom lies at a depth of 0.0 Å for O, 1.0 Å for Zr and 3.5 Å for Hf", "hse06_gap_eV": 5.72, "r2scan_rvv10_gap_without_spin_orbit_coupling_eV": 4.6, "spin_orbit_coupling_included": true, "bare_ionisation_energy_eV": 8.58, "bare_electron_affinity_eV": 2.86}, "film": {"formula": "TiC", "space_group": "Fm-3m", "lattice_lengths_A": [4.326, 4.326, 4.326], "face": "(100)", "cells_in_the_ending": 1, "outer_planes_before_relaxing": "TiC, TiC at 2.2 Å", "on_the_relaxed_bare_face": "each element's outermost atom lies at a depth of 0.0 Å for C and 0.1 Å for Ti", "note": "The lattice lengths are the unstrained crystal's, and the bare levels the strained film's.", "bare_work_function_eV": 4.68}, "fit": "5 cells of TiC(100) on 2 of HfZrO₄(001), with [031] along [110], in 51.0 Å² and 156 atoms; the film is strained by +4.6% and +4.2% in the plane and −1.8% along its normal", "values": {"electron_barrier_eV": 2.59, "hole_barrier_eV": 3.13, "work_of_separation_J_per_m2": 2.05, "shortest_distance_across_A": 1.94, "interface_dipole_eV": -0.77}, "standard_errors": {}, "definitions": {"electron_barrier_eV": "The substrate's conduction edge less the Fermi level.", "hole_barrier_eV": "The Fermi level less the substrate's valence edge.", "work_of_separation_J_per_m2": "The energy to part the interface into two relaxed slabs, with the film still strained.", "shortest_distance_across_A": "The shortest distance between an atom of the substrate and one of the film.", "interface_dipole_eV": "How far joining raises the film's levels against the substrate's, from where a common vacuum level puts them."}, "search": ["the learned potential PET-MAD, with D3's dispersion, relaxed 32 placings of 2 pairs of endings, and has a work of separation of 2.30 J/m² for this one", "HfZrO₄ ends, before relaxing and in one cell of its face, in O, O at 0.5 Å, Zr at 1.1 Å, Zr at 1.4 Å (the cut goes through a plane of O₂, and leaves it partly filled, with O)", "TiC ends, before relaxing and in one cell of its face, in TiC, TiC at 2.2 Å", "HfZrO₄'s indices are on its ordered cell's axes, and its (001) is the (100) face of its parent ferroelectric hafnia"], "other_endings": ["in the same DFT with HfZrO₄ ending in O, O at 0.5 Å, Hf at 1.0 Å, Hf at 1.4 Å (the cut goes through a plane of O₂, and leaves it partly filled, with O), which ranks 0.07 J/m² behind: electron barrier 2.47 eV, hole barrier 3.25 eV, dipole −0.80 eV and work of separation 1.98 J/m², with a bare ionisation energy of 8.73 eV for HfZrO₄ and Ti–O nearest across (its joined cell's furthest atom, of O, moved 2.07 Å; less sure, for a rearranged joined cell)"], "bonding": "shortest distance across 1.94 Å (Ti–O, the film's atom first); contacts within 1.17 times their covalent radii and 0.7 Å of both atoms' shortest: Ti–O 9.8 per nm² at 1.94–2.33 Å, C–Zr 5.9 per nm² at 2.34–2.62 Å", "structure": {"cell_A": [[5.039, 5.06, 0.0], [-5.039, 5.06, 0.0], [0.0, 0.0, 46.08]], "symbols": "O O Hf Hf O O O O Zr Zr O O O O Hf Hf O O O O Zr Zr O O O O Hf Hf O O O O Zr Zr O O O O Hf Hf O O O O Zr Zr O O O O Hf Hf O O O O Zr Zr O O O O Hf Hf O O O O Zr Zr O O O O Hf Hf O O O O Zr Zr O O O O Hf Hf O O O O Zr Zr O O Ti C Ti C Ti C Ti C Ti C Ti C Ti C Ti C Ti C Ti C Ti C Ti C Ti C Ti C Ti C Ti C Ti C Ti C Ti C Ti C Ti C Ti C Ti C Ti C Ti C Ti C Ti C Ti C Ti C Ti C", "substrate_atoms": 96, "positions_from_the_learned_potential_A": [[0.01, 6.28, 6.65], [2.49, 3.9, 6.84], [1.21, 2.5, 7.58], [3.81, 5.09, 7.76], [-2.33, 6.63, 8.45], [0.1, 3.77, 8.69], [0.1, 1.25, 9.24], [2.78, 4.21, 9.58], [-1.21, 7.57, 10.19], [1.19, 5.07, 10.48], [-2.87, 6.83, 11.07], [-0.18, 8.85, 11.51], [-0.2, 6.32, 11.81], [2.17, 4.34, 12.29], [1.16, 2.52, 12.81], [3.87, 5.05, 13.15], [-2.18, 6.87, 13.67], [0.2, 3.78, 14.19], [0.19, 1.25, 14.36], [2.89, 4.36, 14.91], [-1.18, 7.57, 15.44], [1.18, 5.04, 15.77], [-2.9, 6.89, 16.3], [-0.2, 8.84, 16.84], [-0.21, 6.31, 17.01], [2.17, 4.34, 17.54], [1.16, 2.52, 18.06], [3.87, 5.05, 18.39], [-2.18, 6.87, 18.92], [0.2, 3.78, 19.44], [0.19, 1.25, 19.61], [2.9, 4.36, 20.15], [-1.18, 7.57, 20.68], [1.18, 5.04, 21.01], [-2.9, 6.89, 21.55], [-0.17, 8.86, 22.07], [-0.23, 6.33, 22.26], [2.22, 4.3, 22.79], [1.18, 2.52, 23.29], [3.85, 5.2, 23.55], [-2.19, 6.93, 24.31], [0.26, 3.84, 24.59], [0.28, 1.25, 24.77], [2.56, 4.16, 26.55], [-1.28, 7.39, 26.14], [1.8, 6.16, 26.35], [-3.25, 6.67, 26.82], [0.69, 7.98, 26.84], [0.01, 1.22, 6.65], [-2.55, 3.9, 6.84], [1.21, 7.56, 7.58], [-1.23, 5.09, 7.76], [2.71, 6.63, 8.45], [0.1, 8.83, 8.69], [0.1, 6.31, 9.24], [-2.26, 4.21, 9.58], [-1.21, 2.51, 10.19], [-3.85, 5.07, 10.48], [2.17, 6.83, 11.07], [-0.18, 3.79, 11.51], [-0.2, 1.26, 11.81], [-2.87, 4.34, 12.29], [1.16, 7.58, 12.81], [-1.17, 5.05, 13.15], [2.86, 6.87, 13.67], [0.2, 8.84, 14.19], [0.19, 6.31, 14.36], [-2.15, 4.36, 14.91], [-1.18, 2.51, 15.44], [-3.86, 5.04, 15.77], [2.14, 6.89, 16.3], [-0.2, 3.78, 16.84], [-0.21, 1.25, 17.01], [-2.87, 4.34, 17.54], [1.16, 7.58, 18.06], [-1.17, 5.05, 18.39], [2.86, 6.87, 18.92], [0.2, 8.84, 19.44], [0.19, 6.31, 19.61], [-2.14, 4.36, 20.15], [-1.18, 2.51, 20.68], [-3.86, 5.04, 21.01], [2.14, 6.89, 21.55], [-0.19, 3.8, 22.08], [-0.23, 1.28, 22.21], [-2.87, 4.32, 22.83], [1.08, 7.6, 23.29], [-1.15, 5.05, 23.71], [2.6, 6.58, 24.38], [-0.25, 8.89, 24.72], [0.19, 6.44, 24.84], [-2.26, 4.41, 25.36], [0.28, 3.11, 26.49], [-3.94, 4.86, 26.06], [-1.4, 2.07, 26.85], [-0.08, 5.22, 26.9], [4.72, 5.21, 39.34], [-1.33, 2.17, 39.43], [-1.33, 2.18, 37.29], [4.72, 5.21, 37.31], [4.72, 5.21, 35.18], [-1.33, 2.17, 35.19], [-1.33, 2.18, 33.06], [4.71, 5.21, 33.05], [4.72, 5.22, 30.95], [-1.34, 2.17, 30.95], [-1.38, 2.14, 28.84], [4.77, 5.17, 28.77], [-2.34, 4.2, 39.34], [-3.35, 6.22, 39.43], [-3.34, 6.23, 37.29], [-2.34, 4.2, 37.31], [-2.34, 4.2, 35.18], [-3.34, 6.22, 35.19], [-3.34, 6.24, 33.05], [-2.34, 4.2, 33.06], [-2.35, 4.21, 30.96], [-3.35, 6.24, 30.94], [-3.35, 6.21, 28.87], [-2.39, 4.26, 28.81], [-1.33, 7.24, 39.34], [2.7, 4.2, 39.43], [2.7, 4.2, 37.29], [-1.33, 7.23, 37.31], [-1.33, 7.24, 35.18], [2.7, 4.2, 35.19], [2.7, 4.2, 33.05], [-1.33, 7.24, 33.05], [-1.32, 7.25, 30.91], [2.71, 4.19, 30.9], [2.76, 4.19, 28.8], [-1.33, 7.27, 28.78], [1.69, 6.22, 39.34], [0.69, 8.25, 39.43], [0.69, 8.25, 37.29], [1.69, 6.22, 37.31], [1.69, 6.23, 35.18], [0.69, 8.25, 35.19], [0.68, 8.24, 33.06], [1.69, 6.22, 33.06], [1.69, 6.21, 30.91], [0.69, 8.24, 30.94], [0.7, 8.32, 28.85], [1.77, 6.18, 28.81], [0.69, 3.19, 39.34], [-0.32, 5.21, 39.43], [-0.32, 5.21, 37.29], [0.68, 3.19, 37.31], [0.69, 3.19, 35.18], [-0.32, 5.21, 35.19], [-0.31, 5.22, 33.05], [0.69, 3.19, 33.06], [0.67, 3.2, 30.91], [-0.33, 5.22, 30.94], [-0.38, 5.2, 28.81], [0.6, 3.19, 28.82]], "relaxed_positions_A": [[0.01, 6.28, 6.65], [2.49, 3.9, 6.84], [1.21, 2.5, 7.58], [3.81, 5.09, 7.76], [-2.33, 6.63, 8.45], [0.1, 3.77, 8.69], [0.1, 1.25, 9.24], [2.78, 4.21, 9.58], [-1.21, 7.57, 10.19], [1.19, 5.07, 10.48], [-2.87, 6.83, 11.07], [-0.18, 8.85, 11.51], [-0.2, 6.32, 11.81], [2.17, 4.34, 12.29], [1.16, 2.52, 12.81], [3.87, 5.05, 13.15], [-2.18, 6.87, 13.67], [0.2, 3.78, 14.19], [0.19, 1.25, 14.36], [2.89, 4.36, 14.91], [-1.18, 7.57, 15.44], [1.18, 5.04, 15.77], [-2.9, 6.89, 16.3], [-0.2, 8.84, 16.84], [-0.21, 6.31, 17.01], [2.17, 4.34, 17.54], [1.16, 2.52, 18.06], [3.87, 5.05, 18.39], [-2.18, 6.87, 18.92], [0.2, 3.78, 19.44], [0.19, 1.25, 19.61], [2.9, 4.36, 20.15], [-1.18, 7.57, 20.68], [1.18, 5.04, 21.01], [-2.9, 6.89, 21.55], [-0.18, 8.86, 22.05], [-0.23, 6.32, 22.26], [2.22, 4.31, 22.78], [1.18, 2.52, 23.29], [3.84, 5.21, 23.56], [-2.2, 6.94, 24.3], [0.26, 3.84, 24.57], [0.27, 1.25, 24.77], [2.56, 4.16, 26.5], [-1.28, 7.38, 26.14], [1.79, 6.16, 26.35], [-3.26, 6.66, 26.82], [0.69, 7.98, 26.83], [0.01, 1.22, 6.65], [-2.55, 3.9, 6.84], [1.21, 7.56, 7.58], [-1.23, 5.09, 7.76], [2.71, 6.63, 8.45], [0.1, 8.83, 8.69], [0.1, 6.31, 9.24], [-2.26, 4.21, 9.58], [-1.21, 2.51, 10.19], [-3.85, 5.07, 10.48], [2.17, 6.83, 11.07], [-0.18, 3.79, 11.51], [-0.2, 1.26, 11.81], [-2.87, 4.34, 12.29], [1.16, 7.58, 12.81], [-1.17, 5.05, 13.15], [2.86, 6.87, 13.67], [0.2, 8.84, 14.19], [0.19, 6.31, 14.36], [-2.15, 4.36, 14.91], [-1.18, 2.51, 15.44], [-3.86, 5.04, 15.77], [2.14, 6.89, 16.3], [-0.2, 3.78, 16.84], [-0.21, 1.25, 17.01], [-2.87, 4.34, 17.54], [1.16, 7.58, 18.06], [-1.17, 5.05, 18.39], [2.86, 6.87, 18.92], [0.2, 8.84, 19.44], [0.19, 6.31, 19.61], [-2.14, 4.36, 20.15], [-1.18, 2.51, 20.68], [-3.86, 5.04, 21.01], [2.14, 6.89, 21.55], [-0.2, 3.8, 22.06], [-0.23, 1.28, 22.21], [-2.88, 4.33, 22.83], [1.07, 7.6, 23.31], [-1.15, 5.06, 23.72], [2.6, 6.6, 24.37], [-0.24, 8.88, 24.7], [0.18, 6.44, 24.84], [-2.24, 4.43, 25.37], [0.27, 3.1, 26.48], [-3.94, 4.85, 26.07], [-1.41, 2.08, 26.85], [-0.08, 5.22, 26.89], [4.72, 5.22, 39.34], [-1.33, 2.18, 39.42], [-1.33, 2.18, 37.29], [4.71, 5.22, 37.3], [4.72, 5.22, 35.18], [-1.33, 2.18, 35.18], [-1.34, 2.18, 33.06], [4.72, 5.21, 33.04], [4.72, 5.22, 30.94], [-1.33, 2.18, 30.94], [-1.39, 2.13, 28.85], [4.77, 5.17, 28.77], [-2.34, 4.21, 39.34], [-3.35, 6.23, 39.42], [-3.34, 6.23, 37.29], [-2.34, 4.2, 37.3], [-2.34, 4.21, 35.18], [-3.34, 6.23, 35.18], [-3.34, 6.24, 33.05], [-2.34, 4.2, 33.05], [-2.34, 4.21, 30.94], [-3.35, 6.24, 30.94], [-3.33, 6.22, 28.86], [-2.4, 4.26, 28.81], [-1.33, 7.24, 39.34], [2.7, 4.2, 39.42], [2.7, 4.21, 37.29], [-1.33, 7.24, 37.3], [-1.33, 7.24, 35.18], [2.7, 4.2, 35.18], [2.7, 4.2, 33.05], [-1.34, 7.24, 33.05], [-1.32, 7.24, 30.92], [2.71, 4.2, 30.9], [2.74, 4.19, 28.82], [-1.33, 7.28, 28.76], [1.69, 6.23, 39.34], [0.69, 8.25, 39.42], [0.69, 8.25, 37.29], [1.69, 6.23, 37.3], [1.69, 6.23, 35.18], [0.69, 8.25, 35.18], [0.68, 8.25, 33.05], [1.7, 6.22, 33.05], [1.68, 6.22, 30.91], [0.69, 8.24, 30.94], [0.69, 8.31, 28.85], [1.76, 6.18, 28.8], [0.69, 3.19, 39.34], [-0.32, 5.22, 39.42], [-0.32, 5.22, 37.29], [0.68, 3.19, 37.3], [0.68, 3.19, 35.18], [-0.32, 5.21, 35.18], [-0.32, 5.21, 33.05], [0.69, 3.2, 33.05], [0.66, 3.19, 30.92], [-0.32, 5.23, 30.94], [-0.35, 5.2, 28.81], [0.61, 3.2, 28.8]], "largest_force_eV_per_A": 0.009}, "notes_on_the_results": {"known_limit": "Against measurements of liquid metals on crystals with a gap, this method's works of separation did worse than predicting no change. They are those of ideal, clean faces, and can be many times the measured ones, above all on diamond, SiC and nitrides. ", "warnings": ["HfZrO₄'s bare levels, and so the dipole, are those of its partly filled plane, and may be far from a real surface's. So may the line-up, where the crystals hardly bond.", "The joined cell has rearranged, moving an atom of Zr in HfZrO₄ by 1.7 Å, and another search could end elsewhere."]}, "run_times": ["structure search with the learned potential PET-MAD and D3 (156 atoms): 492 s on 16 vCPUs (AMD EPYC).", "r²SCAN+rVV10 potentials and edges of a bulk crystal in our DFT code (12 atoms): 9 s on 16 vCPUs (AMD EPYC).", "HSE06 band edges of a bulk crystal in our DFT code (12 atoms): 15 s on 16 vCPUs (Intel Xeon).", "r²SCAN+rVV10 relaxation of a slab in our DFT code, 5 runs (60 to 156 atoms): 29 to 305 s each on 16 vCPUs (AMD EPYC).", "r²SCAN+rVV10 single point of a slab in our DFT code, 2 runs (156 atoms): 247 to 321 s each on 60 vCPUs (AMD EPYC, Intel Xeon).", "r²SCAN+rVV10 single point of a slab in our DFT code, 3 runs (60 to 96 atoms): 43 to 233 s each on 16 vCPUs (AMD EPYC, Intel Xeon)."]}